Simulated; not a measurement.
{"formula": "RaSrCl4", "space_group": "P4/mmm", "property": "Bader charges", "method": {"name": "r²SCAN+rVV10, with Bader's analysis of the density", "program": "our DFT code", "known_error": "In our tests on over 100 crystals, our DFT code's and VASP's mean charges of an element differed by 0.01 e in the median, and by about 0.3 e at most, in perchlorates, where our DFT code's match a calculation with all the electrons."}, "notes": ["A Bader charge is not an oxidation state: in a salt it's usually smaller, and in an alloy it also counts how the atoms share the space.", "Our own script averages the atoms' charges, and gives any maximum of the density on a bond between two like atoms of a non-metal or metalloid to those atoms.", "The values leave out spin–orbit coupling.", "The remaining notes are on the crystal's structure and ground state.", "Nearly all the compounds of Ra from which the hull is built are copies of like elements' compounds, so a missing competing phase is likelier than usual.", "The gap of a halide in r²SCAN+rVV10 is typically 25 to 35% too narrow, by our tests."], "structure": {"cell": {"a": 5.08, "c": 7.294}, "sites": [["Ra", "1a", 0, 0, 0], ["Sr", "1d", 0.5, 0.5, 0.5], ["Cl", "4i", 0, 0.5, 0.2665]], "relaxed_in": "r²SCAN+rVV10", "starting_structure": "a guess, made by putting other elements into another crystal's structure, with its cell estimated from like compounds, by learned potentials and a fit to DFT's volumes"}, "values": {"mean_charges_e": {"Ra": 1.65, "Sr": 1.67, "Cl": -0.83}, "mean_basin_volumes_Å3": {"Ra": 29.9, "Sr": 19.3, "Cl": 32.9}}, "ground_state": {"method": "r²SCAN+rVV10", "program": "our DFT code", "energy_above_hull_meV_per_atom": 31, "magnetic_order": "none"}, "notes_on_the_results": {"notes": ["The basins leave out 4% of the cell, where the density is under 0.001 electrons per bohr³."]}, "run_times": {"this_property": ["Our DFT code, r²SCAN+rVV10 single point with Bader charges (6 atoms, 192 k-points): 22 s on 4 vCPUs (Intel Xeon)."]}}